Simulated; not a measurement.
{"material": "I4/mcm KN₃(100) on I4/mcm TlInTe₂(110)", "family": "junctions of semiconductors and insulators", "design": {"substrate": "TlInTe2", "film": "KN3", "fit": 1}, "method": "One abrupt interface between two stoichiometric slabs in vacuum, at 0 K, with the film strained to the substrate. Indices are on the axes of each space group's standard setting. Each crystal was relaxed beforehand in r²SCAN+rVV10 in VASP. The learned potential PET-MAD ranked its faces and endings, and with D3 chose the arrangement, and but for magnetic metals and some other magnets set the film's thinning and inner displacements and each slab's far face, which DFT holds as they are. r²SCAN+rVV10 in our DFT code (PAW, 480 eV, dipole correction) relaxed up to 6 Å on each side of the interface, and the same atoms of each slab alone, for up to three pairs of endings. The values are those of the pair with the highest work of separation less the cost of its two cuts, which is the potential's less what the bare slabs gain in DFT. Band edges are those of the unstrained bulk crystals in HSE06, plus any spin–orbit shift from r²SCAN in VASP, lined up by the atoms' potentials in each slab's middle, and followed to the interface along any field there.", "check_against_measurements": {"summary": "The valence offsets were compared with published measurements on 103 pairs, whatever face was measured, and the conduction offsets on 40, many of them derived from measured gaps. They were 0.91 and 0.93 eV off (root mean square). Half of the valence offsets were within 0.38 eV, but 19 missed by over 1 eV, and the worst by 3.9 eV. Sorted afterwards, those with a face that is said to be made neutral by a partly filled plane, or with a warning of a field, did no better than predicting no change, and those with a gap of over 6 eV were about 1.2 eV off. The work and the dipole are unchecked. About a fifth of the library was added after this comparison: most of its magnets, ordered alloys and semimetals, every crystal of over 24 atoms, and those with Pr, Nd or a noble gas.", "properties": {"valence offset": {"bar": "missed, with a mean error in a change of 0.92 eV, against a bar of 0.35 and 1.76 for predicting no change", "least_change_taken_as_resolved": "0.95 eV"}, "conduction offset": {"bar": "missed, with a mean error in a change of 0.70 eV, against a bar of 0.35 and 1.42 for predicting no change", "least_change_taken_as_resolved": "0.95 eV"}}}, "warnings": ["Spin–orbit coupling may close or invert TlInTe₂'s gap, which these edges don't allow for, so they may be out by a few tenths of an eV.", "Nothing tests how far the two crystals would react in time, or whether this interface could be grown. Other faces, endings or oxygen contents can give very different values."], "caution": "Some of these results are doubtful; see the notes after them.", "substrate": {"formula": "TlInTe2", "space_group": "I4/mcm", "lattice_lengths_A": [8.534, 8.534, 7.23], "face": "(110)", "cells_in_the_ending": 1, "outer_planes_before_relaxing": "Tl, Te at 0.8 Å (the cut goes through a plane of Tl₂, and leaves it partly filled, with Tl)", "on_the_relaxed_bare_face": "each element's outermost atom lies at a depth of 0.0 Å for Tl, 0.4 Å for Te and 2.6 Å for In", "hse06_gap_eV": 0.91, "r2scan_rvv10_gap_without_spin_orbit_coupling_eV": 0.71, "spin_orbit_coupling_included": true, "bare_ionisation_energy_eV": 4.47, "bare_electron_affinity_eV": 3.56}, "film": {"formula": "KN3", "space_group": "I4/mcm", "lattice_lengths_A": [6.058, 6.058, 6.907], "face": "(100)", "cells_in_the_ending": 1, "outer_planes_before_relaxing": "N₂, K₂N₂ at 0.8 Å, N₂ at 1.7 Å", "on_the_relaxed_bare_face": "each element's outermost atom lies at a depth of 0.0 Å for N and 0.8 Å for K", "note": "The lattice lengths are the unstrained crystal's, and the bare levels the strained film's.", "hse06_gap_eV": 5.52, "r2scan_rvv10_gap_without_spin_orbit_coupling_eV": 4.62, "spin_orbit_coupling_included": false, "bare_ionisation_energy_eV": 6.14, "bare_electron_affinity_eV": 0.62}, "fit": "2 cells of KN₃(100) on 2 of TlInTe₂(110), with [001] along [1-1-1], in 87.3 Å² and 160 atoms; the film is strained by +3.8% and +0.5% in the plane and +0.3% along its normal", "values": {"valence_offset_eV": -1.92, "conduction_offset_eV": 2.69, "work_of_separation_J_per_m2": 0.25, "shortest_distance_across_A": 2.99, "interface_dipole_eV": -0.25, "alignment": "straddling (type I), with the lower conduction edge in TlInTe₂ and the higher valence edge in TlInTe₂"}, "standard_errors": {}, "definitions": {"valence_offset_eV": "The film's valence edge less the substrate's.", "conduction_offset_eV": "The film's conduction edge less the substrate's.", "work_of_separation_J_per_m2": "The energy to part the interface into two relaxed slabs, with the film still strained.", "shortest_distance_across_A": "The shortest distance between an atom of the substrate and one of the film.", "interface_dipole_eV": "How far joining raises the film's levels against the substrate's, from where a common vacuum level puts them."}, "search": ["the learned potential PET-MAD, with D3's dispersion, relaxed 32 placings, and has a work of separation of 0.28 J/m² for this one", "TlInTe₂ ends, before relaxing and in one cell of its face, in Tl, Te at 0.8 Å (the cut goes through a plane of Tl₂, and leaves it partly filled, with Tl)", "KN₃ ends, before relaxing and in one cell of its face, in N₂, K₂N₂ at 0.8 Å, N₂ at 1.7 Å"], "other_endings": [], "bonding": "shortest distance across 2.99 Å (N–Tl, the film's atom first); contacts within 1.17 times their covalent radii and 0.7 Å of both atoms' shortest: K–Te 4.6 per nm² at 3.79–3.83 Å", "structure": {"cell_A": [[7.035, 0.0, 0.0], [0.396, 12.405, 0.0], [0.0, 0.0, 56.0]], "symbols": "Tl Te In In Te Te Te Tl Tl Te In In Te Te Te Tl Tl Te In In Te Te Te Tl Tl Te In In Te Te Te Tl Tl Te In In Te Te Te Tl Tl Te In In Te Te Te Tl Tl Te In In Te Te Te Tl Tl Te In In Te Te Te Tl N N K K N N N N N N K K N N N N N N K K N N N N N N K K N N N N N N K K N N N N N N K K N N N N N N K K N N N N N N K K N N N N N N K K N N N N N N K K N N N N N N K K N N N N N N K K N N N N", "substrate_atoms": 64, "positions_from_the_learned_potential_A": [[2.79, 4.55, 6.99], [4.48, 1.54, 7.38], [3.48, 0.05, 9.54], [5.4, 3.06, 9.55], [4.44, 5.72, 9.59], [1.13, 3.58, 9.62], [4.44, 1.54, 11.73], [0.93, 1.55, 12.62], [2.79, 4.65, 12.62], [6.3, 4.65, 13.46], [5.38, 3.1, 15.64], [3.52, 0.0, 15.64], [2.58, 2.67, 15.64], [6.31, 0.43, 15.64], [6.3, 4.65, 17.82], [2.79, 4.65, 18.66], [0.93, 1.55, 18.66], [4.45, 1.55, 19.5], [3.52, -0.0, 21.67], [5.38, 3.1, 21.67], [4.44, 5.77, 21.67], [1.14, 3.53, 21.67], [4.45, 1.55, 23.85], [0.93, 1.55, 24.69], [2.79, 4.65, 24.69], [6.3, 4.64, 25.57], [5.36, 3.12, 27.75], [3.91, 12.38, 27.76], [2.6, 2.64, 27.72], [6.28, 0.45, 27.72], [6.32, 4.69, 29.91], [0.92, 1.54, 30.41], [6.5, 10.75, 6.99], [1.16, 7.74, 7.38], [7.19, 6.26, 9.54], [2.08, 9.26, 9.55], [1.12, 11.92, 9.59], [4.84, 9.79, 9.62], [1.12, 7.75, 11.73], [4.64, 7.75, 12.62], [6.5, 10.85, 12.62], [2.98, 10.85, 13.46], [2.06, 9.3, 15.64], [0.2, 6.2, 15.64], [6.29, 8.87, 15.64], [2.99, 6.63, 15.64], [2.98, 10.85, 17.82], [6.5, 10.85, 18.66], [4.64, 7.75, 18.66], [1.13, 7.75, 19.5], [0.2, 6.2, 21.67], [2.06, 9.3, 21.67], [1.12, 11.97, 21.67], [4.85, 9.74, 21.67], [1.13, 7.75, 23.85], [4.64, 7.75, 24.69], [6.5, 10.85, 24.69], [2.99, 10.86, 25.57], [2.05, 9.29, 27.71], [7.23, 6.21, 27.72], [6.31, 8.87, 27.67], [2.97, 6.63, 27.67], [2.95, 10.79, 29.91], [4.62, 7.74, 30.38], [6.38, 5.65, 49.01], [2.88, 9.8, 49.01], [4.63, 7.73, 48.26], [1.11, 7.73, 48.24], [6.3, 4.7, 48.34], [2.76, 4.56, 48.34], [6.42, 9.94, 47.65], [2.83, 5.53, 47.66], [2.92, 8.57, 46.11], [6.33, 6.89, 46.11], [1.01, 4.63, 45.45], [4.52, 4.63, 45.38], [2.87, 7.73, 45.29], [6.37, 7.74, 45.29], [2.83, 6.88, 44.48], [6.41, 8.58, 44.48], [6.54, 5.36, 43.22], [2.71, 10.11, 43.22], [4.62, 7.73, 42.39], [1.11, 7.73, 42.26], [6.29, 4.62, 42.32], [2.76, 4.63, 42.32], [6.22, 10.11, 41.43], [3.01, 5.35, 41.42], [3.12, 8.46, 40.18], [6.13, 7.01, 40.18], [1.01, 4.63, 39.35], [4.52, 4.63, 39.22], [2.87, 7.73, 39.29], [6.38, 7.73, 39.29], [2.6, 7.01, 38.39], [6.63, 8.45, 38.39], [6.31, 5.48, 37.12], [2.92, 9.98, 37.12], [4.62, 7.73, 36.26], [1.1, 7.73, 36.17], [6.28, 4.64, 36.31], [2.78, 4.65, 36.29], [6.42, 9.98, 35.47], [2.82, 5.48, 35.47], [2.92, 8.61, 33.95], [6.32, 6.85, 33.96], [1.2, 10.78, 33.29], [4.58, 4.6, 33.29], [2.89, 7.66, 33.25], [6.37, 7.8, 33.26], [2.87, 6.72, 32.55], [6.4, 8.74, 32.56], [6.58, 11.85, 49.01], [2.68, 3.6, 49.01], [4.43, 1.52, 48.26], [0.91, 1.53, 48.24], [6.5, 10.9, 48.34], [2.95, 10.76, 48.34], [6.22, 3.73, 47.65], [3.03, 11.73, 47.66], [2.72, 2.37, 46.11], [6.13, 0.69, 46.11], [1.21, 10.83, 45.45], [4.72, 10.83, 45.38], [2.67, 1.53, 45.29], [6.17, 1.53, 45.29], [2.63, 0.68, 44.48], [6.21, 2.38, 44.48], [6.74, 11.56, 43.22], [2.51, 3.91, 43.22], [4.42, 1.53, 42.39], [0.91, 1.53, 42.26], [6.48, 10.83, 42.32], [2.96, 10.83, 42.32], [6.02, 3.91, 41.43], [3.21, 11.56, 41.42], [2.92, 2.25, 40.18], [5.93, 0.81, 40.18], [1.2, 10.83, 39.35], [4.72, 10.83, 39.22], [2.67, 1.52, 39.29], [6.18, 1.53, 39.29], [2.41, 0.8, 38.39], [6.43, 2.25, 38.39], [6.5, 11.66, 37.11], [2.73, 3.8, 37.11], [4.42, 1.53, 36.29], [0.91, 1.53, 36.17], [6.46, 10.82, 36.29], [2.97, 10.83, 36.31], [6.25, 3.8, 35.48], [3.0, 11.67, 35.5], [2.75, 2.52, 34.02], [6.1, 0.54, 34.02], [1.01, 4.69, 33.29], [4.68, 10.85, 33.3], [2.63, 1.54, 33.36], [6.22, 1.51, 33.36], [2.5, 0.58, 32.71], [6.36, 2.47, 32.7]], "relaxed_positions_A": [[2.79, 4.55, 6.99], [4.48, 1.54, 7.38], [3.48, 0.05, 9.54], [5.4, 3.06, 9.55], [4.44, 5.72, 9.59], [1.13, 3.58, 9.62], [4.44, 1.54, 11.73], [0.93, 1.55, 12.62], [2.79, 4.65, 12.62], [6.3, 4.65, 13.46], [5.38, 3.1, 15.64], [3.52, 0.0, 15.64], [2.58, 2.67, 15.64], [6.31, 0.43, 15.64], [6.3, 4.65, 17.82], [2.79, 4.65, 18.66], [0.93, 1.55, 18.66], [4.45, 1.55, 19.5], [3.52, 0.0, 21.67], [5.38, 3.1, 21.67], [4.44, 5.77, 21.67], [1.14, 3.53, 21.67], [4.45, 1.55, 23.85], [0.93, 1.55, 24.69], [2.79, 4.65, 24.69], [6.29, 4.63, 25.55], [5.38, 3.11, 27.75], [3.9, 12.38, 27.75], [2.6, 2.66, 27.74], [6.28, 0.43, 27.75], [6.34, 4.7, 29.9], [0.92, 1.54, 30.39], [6.5, 10.75, 6.99], [1.16, 7.74, 7.38], [7.19, 6.26, 9.54], [2.08, 9.26, 9.55], [1.12, 11.92, 9.59], [4.84, 9.79, 9.62], [1.12, 7.75, 11.73], [4.64, 7.75, 12.62], [6.5, 10.85, 12.62], [2.98, 10.85, 13.46], [2.06, 9.3, 15.64], [0.2, 6.2, 15.64], [6.29, 8.87, 15.64], [2.99, 6.63, 15.64], [2.98, 10.85, 17.82], [6.5, 10.85, 18.66], [4.64, 7.75, 18.66], [1.13, 7.75, 19.5], [0.2, 6.2, 21.67], [2.06, 9.3, 21.67], [1.12, 11.97, 21.67], [4.85, 9.74, 21.67], [1.13, 7.75, 23.85], [4.64, 7.75, 24.69], [6.5, 10.85, 24.69], [2.99, 10.87, 25.55], [2.05, 9.29, 27.69], [7.23, 6.21, 27.7], [6.3, 8.87, 27.68], [2.97, 6.62, 27.68], [2.94, 10.8, 29.9], [4.63, 7.74, 30.37], [6.38, 5.65, 48.98], [2.88, 9.81, 48.98], [4.63, 7.73, 48.23], [1.11, 7.73, 48.22], [6.3, 4.7, 48.31], [2.76, 4.56, 48.32], [6.42, 9.94, 47.62], [2.83, 5.53, 47.63], [2.92, 8.57, 46.08], [6.34, 6.89, 46.09], [1.01, 4.63, 45.43], [4.53, 4.63, 45.35], [2.88, 7.73, 45.26], [6.38, 7.74, 45.27], [2.83, 6.88, 44.45], [6.41, 8.58, 44.45], [6.54, 5.36, 43.19], [2.71, 10.11, 43.19], [4.62, 7.73, 42.36], [1.11, 7.73, 42.23], [6.29, 4.63, 42.3], [2.76, 4.63, 42.29], [6.22, 10.11, 41.4], [3.01, 5.35, 41.4], [3.12, 8.46, 40.15], [6.13, 7.01, 40.16], [1.01, 4.63, 39.32], [4.53, 4.63, 39.19], [2.87, 7.73, 39.26], [6.38, 7.73, 39.26], [2.61, 7.01, 38.36], [6.63, 8.46, 38.36], [6.32, 5.49, 37.11], [2.92, 9.98, 37.11], [4.62, 7.73, 36.26], [1.11, 7.73, 36.14], [6.28, 4.64, 36.3], [2.78, 4.65, 36.28], [6.42, 9.98, 35.46], [2.83, 5.48, 35.46], [2.93, 8.61, 33.95], [6.32, 6.86, 33.95], [1.22, 10.8, 33.29], [4.56, 4.63, 33.28], [2.85, 7.66, 33.25], [6.4, 7.81, 33.25], [2.79, 6.72, 32.55], [6.47, 8.75, 32.55], [6.58, 11.85, 48.98], [2.68, 3.6, 48.98], [4.43, 1.52, 48.23], [0.91, 1.53, 48.22], [6.5, 10.9, 48.31], [2.96, 10.76, 48.32], [6.22, 3.74, 47.62], [3.03, 11.73, 47.63], [2.72, 2.37, 46.08], [6.14, 0.69, 46.09], [1.21, 10.83, 45.43], [4.72, 10.83, 45.35], [2.68, 1.53, 45.26], [6.18, 1.53, 45.27], [2.63, 0.68, 44.45], [6.21, 2.38, 44.45], [6.74, 11.56, 43.19], [2.51, 3.91, 43.19], [4.43, 1.53, 42.36], [0.91, 1.53, 42.23], [6.49, 10.83, 42.3], [2.96, 10.83, 42.29], [6.02, 3.91, 41.4], [3.21, 11.56, 41.4], [2.92, 2.25, 40.15], [5.93, 0.81, 40.16], [1.21, 10.83, 39.32], [4.72, 10.83, 39.19], [2.67, 1.52, 39.26], [6.18, 1.53, 39.26], [2.41, 0.8, 38.36], [6.43, 2.25, 38.36], [6.52, 11.66, 37.1], [2.73, 3.8, 37.1], [4.42, 1.53, 36.29], [0.91, 1.53, 36.14], [6.47, 10.82, 36.28], [2.96, 10.82, 36.3], [6.24, 3.79, 35.48], [3.01, 11.67, 35.48], [2.77, 2.52, 34.02], [6.08, 0.54, 34.02], [1.0, 4.67, 33.29], [4.69, 10.83, 33.29], [2.67, 1.55, 33.36], [6.18, 1.51, 33.35], [2.56, 0.59, 32.7], [6.29, 2.47, 32.69]], "largest_force_eV_per_A": 0.05}, "notes_on_the_results": {"warnings": ["TlInTe₂'s bare levels, and so the dipole, are those of its partly filled plane, and may be far from a real surface's. So may the line-up, where the crystals hardly bond.", "In the slab of KN₃, the elements' potentials have shifted from the bulk's by amounts that differ by 0.34 eV, and their mean places its edges."]}, "run_times": ["structure search with the learned potential PET-MAD and D3 (160 atoms): 618 s on 16 vCPUs (AMD EPYC).", "r²SCAN+rVV10 potentials and edges of a bulk crystal in our DFT code, 2 runs (8 atoms): 4 to 8 s each on 16 vCPUs (AMD EPYC, Intel Xeon).", "HSE06 band edges of a bulk crystal in our DFT code, 2 runs (8 atoms): 11 to 12 s each on 16 vCPUs (AMD EPYC).", "r²SCAN+rVV10 relaxation of a slab in our DFT code, 3 runs (64 to 160 atoms): 42 to 285 s each on 16 vCPUs (AMD EPYC).", "r²SCAN+rVV10 single point of a slab in our DFT code, 3 runs (64 to 160 atoms): 39 to 172 s each on 16 vCPUs (AMD EPYC)."]}